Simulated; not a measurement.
{"property": "how strain changes a point defect's energies", "host": "α-Al2O3", "formula": "Al2O3", "defect": "Cl on a site of O paired with an interstitial O", "symbol": "Cl_O–O_i", "method": "Plane-wave PAW DFT, in a supercell of 190 sites with one k-point away from Γ, Gaussian smearing of 0.01 eV and no symmetry, at 0 K and without vibrations, dispersion or spin–orbit coupling. Each charge starts from its own lowest site, structure and spin, which a search of many sites, rebonded shapes and random moves had found in r²SCAN and HSE06, without strain and with an older build. HSE06 relaxed the atoms to 0.005 eV/Å without strain, and to 0.01 at each strain of the series. DD-r²SCAN and r²SCAN each moved the atoms again, without strain. Each method has its own lattice and elastic constants, and its cutoff's middle is 510 eV in HSE06, 570 eV in DD-r²SCAN and 570 eV in r²SCAN. DD-r²SCAN is a dielectric-dependent global hybrid on r²SCAN, whose 32.2% of exact exchange is the inverse of r²SCAN's optical permittivity. G₀W₀ gives only the slope of the host's gap, on r²SCAN's orbitals and lattice and among 4×4×4 k-points. Each relaxed cell was searched for lower electronic states. A strained one starts from the unstrained structure and magnetic order, so another form may come lower under strain. Dipoles come from the stress less the perfect supercell's, averaged over the defect's own symmetry. Charged formation energies have Kumagai and Oba's correction, with r²SCAN's static permittivity and its slope in the strain. Their dipoles take the band edge's own slope, in place of the program's estimated offset.", "known_error": "Against measurements, and as a share of their mean size, HSE06 missed the volumes of 12 dopants in Si, Ge, GaAs and diamond by 20% on average, the pressure shifts of 16 levels in Si, Ge, GaAs and InP by 19%, and the traceless dipoles of 6 defects in Si and diamond by 26%, with every clear sign right. Most of those levels' shifts are largely the band's own. No other host was checked, and so no oxide or nitride.", "definitions": "Strain and stress are positive in tension. The conventional cell's a lies along x and its b in the plane of x and y, and tensors are listed as xx, yy, zz, yz, xz and xy. The elastic dipole is minus the formation energy's slope in the strain, with the atoms' chemical potentials fixed. The relaxation volume is that energy's slope in the pressure, where 1 Å³ is 6.24 meV/GPa. It's the crystal's change of volume at a fixed number of sites. An atom's listed neighbours are only its nearest, and may leave out bonds that are over about a tenth longer. A charged defect's values depend on where its electrons go, and have the Fermi level tied to the valence band's top unless they name the conduction band. Where a strain splits either edge, dipoles and slopes take its mean, while the series takes the highest valence state and the lowest conduction one. Under biaxial strain the crystal is a film on the named plane with a free face, and under uniaxial stress a bar along the named direction with free sides, both by linear elasticity. Slopes are for the printed orientation under each equivalent plane or direction. The series takes at each sign the one that lowers the energy most, as if the defect could turn. Each charge is oriented and turned by itself, so the difference of two charges' printed slopes needn't be a level's. The values hold only for the printed form and its copies under the host's symmetry. Any form on an unlike site or along an unlike bond wasn't strained, though it can lie close in energy and have slopes of the other sign.", "notes": ["By the search it can also take the charge +2 and +5, at which it wasn't strained."], "host_crystal": {"space_group": "R-3c", "a_b_c_Å": {"HSE06": [4.753, 4.753, 12.98], "DD-r²SCAN": [4.719, 4.719, 12.89], "r²SCAN": [4.759, 4.759, 12.996]}, "volume_per_atom_Å3": {"HSE06": 8.46, "DD-r²SCAN": 8.29, "r²SCAN": 8.5}, "bulk_modulus_GPa": {"HSE06": 258, "DD-r²SCAN": 277, "r²SCAN": 255}, "elastic_constants_in_HSE06_GPa": {"C11": 500, "C12": 166, "C13": 121, "C14": 21, "C24": -21, "C33": 503, "C44": 150, "C56": 21, "C66": 167}, "band_gap_eV": {"HSE06": 8.17, "DD-r²SCAN": 10.51, "r²SCAN": 7.15}, "gap_under_pressure_meV_per_GPa": {"HSE06": 51.3, "DD-r²SCAN": 50.2, "r²SCAN": 49.6, "G₀W₀": 56.8}, "dipole_to_add_per_unit_charge_for_the_conduction_band_in_HSE06_eV": [17.6, 17.6, 5.3, 0.0, 0.0, 0.0]}, "states": [{"charge": 1, "net_spin_μB": 0, "structure_in_HSE06": {"point_group_within_0.1_Å": "1", "in_words": "One Cl has 4 Al at 2.17 to 2.30 Å, and lies 0.15 Å from a site of O, which in the perfect crystal has 4 neighbours at a mean 1.91 Å. One O has 1 O at 1.38 Å and 3 Al at 1.84 to 1.97 Å, and lies 0.59 Å from a site of O, which in the perfect crystal has 4 neighbours at a mean 1.91 Å. One O has 1 O at 1.38 Å, 1 Al at 1.74 Å and 1 Al at 1.92 Å, and lies 0.83 Å from a site of O, which in the perfect crystal has 4 neighbours at a mean 1.91 Å. The host's other largest moves are Al by 0.45 Å, Al by 0.40 Å and Al by 0.31 Å.", "nearest_atoms_Å": ["Cl -0.52 -0.91 -1.48", "O 0.87 0.14 0.65", "O -0.34 0.77 0.83", "Al -1.69 0.62 -0.26", "Al 1.12 -0.99 2.08", "Al 1.45 -1.07 -0.61", "Al 1.05 1.90 1.51", "Al -1.44 -2.55 -2.55", "Al -1.41 0.53 -3.04"]}, "Bader_charges_and_volumes_in_HSE06": "Cl -0.91 e and 16.7 Å³; O -0.96 e and 8.5 Å³; O -0.85 e and 9.0 Å³; the perfect host's Al +2.59 e and 3.1 Å³; the perfect host's O -1.72 e and 12.0 Å³", "elastic_dipole_eV": {"HSE06": [34.4, 32.9, 35.6, 5.1, 7.8, -4.9], "DD-r²SCAN": [36.6, 34.5, 37.2, 5.4, 8.4, -5.3], "r²SCAN": [34.9, 32.9, 36.0, 5.2, 7.6, -4.8]}, "relaxation_volume_Å3": {"HSE06": 21.4, "DD-r²SCAN": 20.9, "r²SCAN": 21.7}, "relaxation_volume_with_the_Fermi_level_at_the_conduction_band_Å3": {"HSE06": 29.6, "DD-r²SCAN": 29.0, "r²SCAN": 29.7}, "slopes_of_the_formation_energy": {"meV_per_%_of_biaxial_strain": {"(0 0 1)": {"HSE06": -502, "DD-r²SCAN": -532, "r²SCAN": -508}}, "meV_per_%_of_strain_under_uniaxial_stress": {"[1 0 0]": {"HSE06": -176, "DD-r²SCAN": -191, "r²SCAN": -182}, "[0 1 0]": {"HSE06": -244, "DD-r²SCAN": -259, "r²SCAN": -244}, "[1 1 0]": {"HSE06": -108, "DD-r²SCAN": -114, "r²SCAN": -112}}}}, {"charge": -1, "net_spin_μB": 0, "structure_in_HSE06": {"point_group_within_0.1_Å": "1", "in_words": "One Cl has 3 Al at 2.12 to 2.24 Å and 1 Al at 2.43 Å, and lies on a site of O, which in the perfect crystal has 4 neighbours at a mean 1.91 Å. One O lies between the sites, with 4 Al at 1.82 to 1.90 Å and 1 O at 2.13 Å. One O lies between the sites, with 4 Al at 1.86 to 1.92 Å and 2 O at 2.13 to 2.17 Å. A site of O, which in the perfect crystal has 4 neighbours at a mean 1.91 Å, is empty, with 2 Al at 1.67 to 1.71 Å and 2 Al at 2.02 to 2.04 Å from its middle. The host's other largest moves are Al by 0.56 Å, Al by 0.39 Å, Al by 0.37 Å and O by 0.35 Å.", "nearest_atoms_Å": ["O 0.09 0.15 -0.16", "O 1.00 0.71 -2.00", "Cl -1.77 -1.05 3.21", "Al 1.36 1.55 -0.38", "Al -0.85 0.31 -1.79", "Al -0.73 0.27 1.45", "Al 1.47 -1.03 -2.48", "Al 1.38 -1.13 0.32", "Al 1.33 1.51 -3.72", "Al -3.60 -1.11 4.28", "Al -0.85 -2.80 2.33", "O 2.55 0.15 -3.41", "O -0.22 -1.51 1.23", "Al -0.93 0.45 4.66"]}, "Bader_charges_and_volumes_in_HSE06": "Cl -0.92 e and 16.5 Å³; O -1.72 e and 10.2 Å³; O -1.71 e and 10.2 Å³", "elastic_dipole_eV": {"HSE06": [39.8, 39.6, 25.3, 3.9, -9.4, -1.5], "DD-r²SCAN": [42.2, 42.0, 27.0, 4.2, -10.0, -1.6], "r²SCAN": [40.1, 39.9, 25.6, 3.9, -9.4, -1.6]}, "relaxation_volume_Å3": {"HSE06": 21.5, "DD-r²SCAN": 21.3, "r²SCAN": 21.9}, "relaxation_volume_with_the_Fermi_level_at_the_conduction_band_Å3": {"HSE06": 13.3, "DD-r²SCAN": 13.2, "r²SCAN": 13.9}, "slopes_of_the_formation_energy": {"meV_per_%_of_biaxial_strain": {"(0 0 1)": {"HSE06": -672, "DD-r²SCAN": -712, "r²SCAN": -679}}, "meV_per_%_of_strain_under_uniaxial_stress": {"[1 0 0]": {"HSE06": -229, "DD-r²SCAN": -244, "r²SCAN": -233}, "[0 1 0]": {"HSE06": -241, "DD-r²SCAN": -256, "r²SCAN": -245}, "[1 1 0]": {"HSE06": -236, "DD-r²SCAN": -253, "r²SCAN": -241}}}}], "levels": [{"transition": "(+1/-1)", "above_the_valence_band_eV": {"HSE06": 3.82, "DD-r²SCAN": 4.9, "r²SCAN": 2.96}, "growth_of_its_distance_from_the_valence_band_meV_per_GPa": {"HSE06": 0, "DD-r²SCAN": 1, "r²SCAN": 0}, "growth_of_its_distance_from_the_conduction_band_meV_per_GPa": {"HSE06": 51, "DD-r²SCAN": 49, "r²SCAN": 49}}], "agreement_of_the_methods": "Each of the defect's volumes and slopes has 3 methods. Of the 13 that aren't close to zero, they agree on every sign, and their range is a median 6% of the largest size.", "series_in_HSE06": {"hydrostatic_pressure": {"volume_change_%": [-1.5, 0.0, 1.5], "pressure_GPa": [3.99, 0.0, -3.74], "band_gap_eV": [8.369, 8.17, 7.973], "charge_+1": {"change_in_formation_energy_meV": [522, 0, -510], "the_same_at_the_conduction_band_meV": [721, 0, -707], "mean_distance_from_Cl_to_its_4_nearest_Al_Å": [2.215, 2.228, 2.24], "mean_distance_from_O_to_its_1_nearest_O_Å": [1.381, 1.384, 1.386]}, "charge_-1": {"change_in_formation_energy_meV": [523, 0, -517], "mean_distance_from_Cl_to_its_3_nearest_Al_Å": [2.162, 2.174, 2.185], "mean_distance_from_O_to_its_4_nearest_Al_Å": [1.876, 1.88, 1.885]}, "(+1/-1)_above_the_valence_band_eV": [3.822, 3.821, 3.818]}, "biaxial_strain_on_(0 0 1)": {"strain_%": [-2.0, -1.0, 0.0, 1.0, 2.0], "stress_GPa": [-13.01, -6.29, 0.0, 5.88, 11.37], "volume_change_per_unit_strain": 1.52, "band_gap_eV": [8.594, 8.408, 8.17, 7.843, 7.519], "rise_of_the_valence_top_beyond_its_mean_slope_meV": [222, 88, 0, -2, -6], "charge_+1": {"change_in_formation_energy_meV": [1257, 597, 0, -496, -981], "the_same_at_the_conduction_band_meV": [1681, 835, 0, -822, -1632], "mean_distance_from_Cl_to_its_4_nearest_Al_Å": [2.2, 2.214, 2.228, 2.242, 2.256], "mean_distance_from_O_to_its_1_nearest_O_Å": [1.379, 1.381, 1.384, 1.386, 1.387]}, "charge_-1": {"change_in_formation_energy_meV": [1132, 587, 0, -669, -1331], "mean_distance_from_Cl_to_its_3_nearest_Al_Å": [2.15, 2.162, 2.174, 2.186, 2.199], "mean_distance_from_O_to_its_4_nearest_Al_Å": [1.872, 1.876, 1.88, 1.886, 1.892]}, "(+1/-1)_above_the_valence_band_eV": [3.759, 3.817, 3.821, 3.735, 3.646]}, "uniaxial_stress_along_[1 0 0]_unless_another_is_named": {"strain_%": [-1.0, 0.0, 1.0], "stress_GPa": [-4.3, 0.0, 4.23], "volume_change_per_unit_strain": 0.53, "band_gap_eV": [8.242, 8.17, 8.053], "rise_of_the_valence_top_beyond_its_mean_slope_meV": [40, 0, 0], "charge_+1": {"direction": ["[1 1 0]", null, "[0 1 0]"], "change_in_formation_energy_meV": [152, 0, -250], "the_same_at_the_conduction_band_meV": [224, 0, -367], "mean_distance_from_Cl_to_its_4_nearest_Al_Å": [2.224, 2.228, 2.235], "mean_distance_from_O_to_its_1_nearest_O_Å": [1.383, 1.384, 1.382]}, "charge_-1": {"direction": ["[1 0 0]", null, "[0 1 0]"], "change_in_formation_energy_meV": [190, 0, -241], "mean_distance_from_Cl_to_its_3_nearest_Al_Å": [2.171, 2.174, 2.181], "mean_distance_from_O_to_its_4_nearest_Al_Å": [1.879, 1.88, 1.883]}, "(+1/-1)_above_the_valence_band_eV": [3.841, 3.821, 3.826]}}, "run_times": ["HSE06 relaxation and search for lower states of the perfect supercell, in the DFT code (190 atoms): 35 s on one H200.", "HSE06 relaxation and search for lower states, in the DFT code, 2 runs (191 atoms): 3,410 to 3,512 s each on 8 vCPUs (Intel Xeon).", "HSE06 relaxations and searches for lower states under strain of the perfect supercell, in the DFT code (190 atoms): 43 s on one H100.", "HSE06 relaxations and searches for lower states under strain of the perfect supercell, in the DFT code, 4 runs (190 atoms): 38 to 74 s each on one H200.", "HSE06 relaxations and searches for lower states under strain, in the DFT code, 2 runs (191 atoms): 24,683 to 24,993 s each on 8 vCPUs (Intel Xeon).", "DD-r²SCAN relaxation and search for lower states of the perfect supercell, in the DFT code (190 atoms): 36 s on one H200.", "DD-r²SCAN relaxation and search for lower states, in the DFT code, 2 runs (191 atoms): 48 to 57 s each on one H100.", "r²SCAN relaxation and search for lower states of the perfect supercell, in the DFT code (190 atoms): 118 s on 8 vCPUs (AMD EPYC).", "r²SCAN relaxation and search for lower states, in the DFT code, 2 runs (191 atoms): 221 to 275 s each on 8 vCPUs (AMD EPYC, Intel Xeon)."]}